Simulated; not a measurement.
{"material": "P2₁/m HfS₃(001) on Pnnm In₄Te₃(010)", "family": "junctions of semiconductors and insulators", "design": {"substrate": "In4Te3", "film": "HfS3", "fit": 1}, "method": "One abrupt interface between two stoichiometric slabs in vacuum, at 0 K, with the film strained to the substrate. Indices are on the axes of each space group's standard setting. Each crystal was relaxed beforehand in r²SCAN+rVV10 in VASP. The learned potential PET-MAD ranked its faces and endings, and with D3 chose the arrangement, and but for magnetic metals and some other magnets set the film's thinning and inner displacements and each slab's far face, which DFT holds as they are. r²SCAN+rVV10 in our DFT code (PAW, 480 eV, dipole correction) relaxed up to 6 Å on each side of the interface, and the same atoms of each slab alone, for up to three pairs of endings. The values are those of the pair with the highest work of separation less the cost of its two cuts, which is the potential's less what the bare slabs gain in DFT. Band edges are those of the unstrained bulk crystals in HSE06, plus any spin–orbit shift from r²SCAN in VASP, lined up by the atoms' potentials in each slab's middle, and followed to the interface along any field there.", "check_against_measurements": {"summary": "The valence offsets were compared with published measurements on 103 pairs, whatever face was measured, and the conduction offsets on 40, many of them derived from measured gaps. They were 0.91 and 0.93 eV off (root mean square). Half of the valence offsets were within 0.38 eV, but 19 missed by over 1 eV, and the worst by 3.9 eV. Sorted afterwards, those with a face that is said to be made neutral by a partly filled plane, or with a warning of a field, did no better than predicting no change, and those with a gap of over 6 eV were about 1.2 eV off. The work and the dipole are unchecked. About a fifth of the library was added after this comparison: most of its magnets, ordered alloys and semimetals, every crystal of over 24 atoms, and those with Pr, Nd or a noble gas.", "properties": {"valence offset": {"bar": "missed, with a mean error in a change of 0.92 eV, against a bar of 0.35 and 1.76 for predicting no change", "least_change_taken_as_resolved": "0.95 eV"}, "conduction offset": {"bar": "missed, with a mean error in a change of 0.70 eV, against a bar of 0.35 and 1.42 for predicting no change", "least_change_taken_as_resolved": "0.95 eV"}}}, "warnings": ["Only those faces of In₄Te₃ that have small cells were tried, so it may have one of lower energy.", "Nothing tests how far the two crystals would react in time, or whether this interface could be grown. Other faces, endings or oxygen contents can give very different values."], "caution": "Some of these results are doubtful; see the notes after them.", "substrate": {"formula": "In4Te3", "space_group": "Pnnm", "lattice_lengths_A": [12.834, 15.778, 4.45], "face": "(010)", "cells_in_the_ending": 1, "outer_planes_before_relaxing": "InTe, In at 1.8 Å, Te at 2.7 Å", "on_the_relaxed_bare_face": "each element's outermost atom lies at a depth of 0.0 Å for Te and 0.4 Å for In", "hse06_gap_eV": 0.47, "r2scan_rvv10_gap_without_spin_orbit_coupling_eV": 0.36, "spin_orbit_coupling_included": true, "bare_ionisation_energy_eV": 4.58, "bare_electron_affinity_eV": 4.11}, "film": {"formula": "HfS3", "space_group": "P2_1/m", "lattice_lengths_A": [5.096, 3.591, 8.996], "face": "(001)", "cells_in_the_ending": 1, "outer_planes_before_relaxing": "S₂, Hf at 1.6 Å, S at 2.5 Å", "on_the_relaxed_bare_face": "each element's outermost atom lies at a depth of 0.0 Å for S and 1.5 Å for Hf", "note": "The lattice lengths are the unstrained crystal's, and the bare levels the strained film's.", "hse06_gap_eV": 1.94, "r2scan_rvv10_gap_without_spin_orbit_coupling_eV": 1.41, "spin_orbit_coupling_included": true, "bare_ionisation_energy_eV": 6.61, "bare_electron_affinity_eV": 4.67}, "fit": "6 cells of HfS₃(001) on 2 of In₄Te₃(010), with [1-20] along [001], in 114.2 Å² and 228 atoms; the film is strained by +3.0% and +1.1% in the plane and −0.9% along its normal", "values": {"valence_offset_eV": -1.96, "conduction_offset_eV": -0.49, "work_of_separation_J_per_m2": 0.16, "shortest_distance_across_A": 3.4, "interface_dipole_eV": 0.07, "alignment": "a broken gap (type III), with the lower conduction edge in HfS₃ and the higher valence edge in In₄Te₃"}, "standard_errors": {"valence_offset_eV": 0.2, "conduction_offset_eV": 0.2, "interface_dipole_eV": 0.2}, "definitions": {"valence_offset_eV": "The film's valence edge less the substrate's.", "conduction_offset_eV": "The film's conduction edge less the substrate's.", "work_of_separation_J_per_m2": "The energy to part the interface into two relaxed slabs, with the film still strained.", "shortest_distance_across_A": "The shortest distance between an atom of the substrate and one of the film.", "interface_dipole_eV": "How far joining raises the film's levels against the substrate's, from where a common vacuum level puts them.", "standard_errors": "Rough allowances for tied endings, a field in a slab, charge in r²SCAN's bands or a semimetal's gap on the k-mesh. They aren't statistical, and leave out the method's own error."}, "search": ["the learned potential PET-MAD, with D3's dispersion, relaxed 32 placings, and has a work of separation of 0.22 J/m² for this one", "In₄Te₃ ends, before relaxing and in one cell of its face, in InTe, In at 1.8 Å, Te at 2.7 Å", "HfS₃ ends, before relaxing and in one cell of its face, in S₂, Hf at 1.6 Å, S at 2.5 Å"], "other_endings": [], "bonding": "shortest distance across 3.40 Å (S–In, the film's atom first); contacts within 1.17 times their covalent radii and 0.7 Å of both atoms' shortest: none", "structure": {"cell_A": [[8.9, 0.0, 0.0], [0.0, 12.834, 0.0], [0.0, 0.0, 67.2]], "symbols": "Te In In Te In In Te Te In In Te Te In In In In Te Te In In Te Te In In Te Te In In In In Te Te In In Te Te In In Te In In Te Te In In Te In In Te Te In In Te Te In In In In Te Te In In Te Te In In Te Te In In In In Te Te In In Te Te In In Te In In Te S S Hf S S Hf S S S S Hf S S Hf S S S S Hf S S Hf S S S S Hf S S Hf S S S S Hf S S Hf S S S S Hf S S Hf S S S S Hf S S Hf S S S S Hf S S Hf S S S S Hf S S Hf S S S S Hf S S Hf S S S S Hf S S Hf S S S S Hf S S Hf S S S S Hf S S Hf S S S S Hf S S Hf S S S S Hf S S Hf S S S S Hf S S Hf S S S S Hf S S Hf S S S S Hf S S Hf S S", "substrate_atoms": 84, "positions_from_the_learned_potential_A": [[8.9, 8.24, 7.35], [8.9, 11.35, 7.78], [2.22, 8.19, 9.11], [2.22, 10.95, 10.13], [2.23, 6.76, 11.51], [8.9, 10.9, 12.1], [2.23, 1.77, 11.9], [0.01, 8.15, 12.87], [2.22, 4.37, 13.03], [0.01, 0.58, 13.37], [0.0, 4.62, 14.9], [2.22, 10.92, 15.21], [2.22, 7.76, 15.28], [0.0, 1.87, 15.84], [0.0, 10.96, 17.0], [2.22, 5.08, 17.55], [2.22, 1.91, 17.62], [0.0, 8.21, 17.94], [0.0, 12.51, 19.32], [2.22, 8.41, 19.81], [0.0, 4.66, 19.97], [2.22, 11.08, 20.75], [0.0, 1.99, 20.92], [2.22, 6.1, 21.41], [2.22, 1.8, 22.79], [0.0, 8.33, 23.1], [0.0, 11.5, 23.17], [2.22, 4.54, 23.72], [2.22, 8.29, 24.89], [0.0, 1.34, 25.44], [0.0, 4.51, 25.51], [2.22, 11.04, 25.82], [2.23, 6.95, 27.34], [8.9, 10.79, 27.7], [2.23, 1.78, 27.83], [0.0, 8.19, 28.78], [2.24, 4.51, 28.75], [8.89, 0.38, 29.16], [0.02, 4.56, 30.66], [8.88, 1.79, 31.55], [2.28, 4.65, 33.47], [2.22, 1.56, 33.23], [4.45, 8.24, 7.35], [4.45, 11.35, 7.78], [6.67, 8.19, 9.11], [6.67, 10.95, 10.13], [6.68, 6.76, 11.51], [4.45, 10.9, 12.1], [6.68, 1.77, 11.9], [4.46, 8.15, 12.87], [6.67, 4.37, 13.03], [4.46, 0.58, 13.37], [4.45, 4.62, 14.9], [6.67, 10.92, 15.21], [6.67, 7.76, 15.28], [4.45, 1.87, 15.84], [4.45, 10.96, 17.0], [6.67, 5.08, 17.55], [6.67, 1.91, 17.62], [4.45, 8.21, 17.94], [4.45, 12.51, 19.32], [6.67, 8.41, 19.81], [4.45, 4.66, 19.97], [6.67, 11.08, 20.75], [4.45, 1.99, 20.92], [6.67, 6.1, 21.41], [6.67, 1.8, 22.79], [4.45, 8.33, 23.1], [4.45, 11.5, 23.17], [6.67, 4.54, 23.72], [6.67, 8.29, 24.89], [4.45, 1.34, 25.44], [4.45, 4.51, 25.51], [6.67, 11.04, 25.82], [6.68, 6.94, 27.34], [4.45, 10.79, 27.7], [6.68, 1.8, 27.8], [4.45, 8.19, 28.78], [6.68, 4.52, 28.77], [4.48, 0.38, 29.17], [4.45, 4.57, 30.67], [4.46, 1.8, 31.55], [6.75, 4.79, 33.32], [6.67, 1.67, 33.3], [1.45, 2.57, 59.84], [8.59, 5.16, 59.85], [0.57, 7.07, 58.31], [2.06, 4.93, 57.43], [7.99, 6.0, 56.48], [0.57, 3.86, 55.6], [1.46, 5.78, 54.07], [2.66, 4.08, 54.06], [8.08, 5.87, 51.01], [0.38, 4.17, 51.02], [1.26, 6.08, 49.48], [2.74, 3.94, 48.6], [8.68, 5.01, 47.65], [1.26, 2.87, 46.76], [2.14, 4.79, 45.23], [0.37, 7.37, 45.22], [8.76, 4.88, 42.17], [1.06, 3.18, 42.18], [1.95, 5.09, 40.64], [0.48, 7.23, 39.75], [0.46, 4.02, 38.81], [7.89, 6.18, 37.95], [2.82, 3.81, 36.42], [1.07, 6.38, 36.39], [1.45, 8.99, 59.84], [8.59, 11.58, 59.85], [0.57, 0.65, 58.31], [2.06, 11.35, 57.43], [7.99, 12.41, 56.48], [0.57, 10.28, 55.6], [1.46, 12.2, 54.07], [2.66, 10.5, 54.06], [8.08, 12.28, 51.01], [0.38, 10.59, 51.02], [1.26, 12.5, 49.48], [2.74, 10.36, 48.6], [8.68, 11.43, 47.65], [1.26, 9.29, 46.76], [2.14, 11.21, 45.23], [0.37, 0.95, 45.22], [8.76, 11.29, 42.17], [1.06, 9.6, 42.18], [1.95, 11.51, 40.64], [0.46, 0.81, 39.76], [0.46, 10.44, 38.81], [7.87, 12.57, 37.94], [2.82, 10.22, 36.38], [1.06, 12.8, 36.41], [4.42, 4.71, 59.84], [2.66, 7.3, 59.85], [3.54, 9.21, 58.31], [5.02, 7.07, 57.43], [2.06, 8.14, 56.48], [3.54, 6.0, 55.6], [4.42, 7.92, 54.07], [5.62, 6.22, 54.06], [2.14, 8.01, 51.01], [3.34, 6.31, 51.02], [4.23, 8.22, 49.48], [5.71, 6.08, 48.6], [2.74, 7.15, 47.65], [4.23, 5.01, 46.76], [5.11, 6.93, 45.23], [3.34, 9.51, 45.22], [2.83, 7.02, 42.17], [4.03, 5.32, 42.18], [4.91, 7.23, 40.64], [3.43, 9.37, 39.75], [3.43, 6.16, 38.81], [1.95, 8.31, 37.92], [5.78, 5.93, 36.42], [4.03, 8.53, 36.38], [4.42, 11.13, 59.84], [2.66, 0.88, 59.85], [3.54, 2.79, 58.31], [5.02, 0.65, 57.43], [2.06, 1.72, 56.48], [3.54, 12.42, 55.6], [4.42, 1.5, 54.07], [5.62, 12.64, 54.06], [2.14, 1.59, 51.01], [3.34, 12.73, 51.02], [4.23, 1.8, 49.48], [5.71, 12.5, 48.6], [2.74, 0.73, 47.65], [4.23, 11.43, 46.76], [5.11, 0.51, 45.23], [3.34, 3.09, 45.22], [2.83, 0.6, 42.17], [4.03, 11.74, 42.18], [4.91, 0.81, 40.64], [3.42, 2.95, 39.76], [3.43, 12.58, 38.81], [1.93, 1.87, 37.96], [5.77, 12.36, 36.41], [4.04, 2.13, 36.41], [7.38, 6.85, 59.84], [5.62, 9.44, 59.85], [6.51, 11.35, 58.31], [7.99, 9.21, 57.43], [5.02, 10.27, 56.48], [6.51, 8.14, 55.6], [7.39, 10.06, 54.07], [8.59, 8.36, 54.06], [5.11, 10.15, 51.01], [6.31, 8.45, 51.02], [7.19, 10.36, 49.48], [8.68, 8.22, 48.6], [5.71, 9.29, 47.65], [7.19, 7.15, 46.76], [8.08, 9.07, 45.23], [6.31, 11.65, 45.22], [5.8, 9.16, 42.17], [6.99, 7.46, 42.18], [7.88, 9.37, 40.64], [6.39, 11.5, 39.75], [6.4, 8.3, 38.81], [4.91, 10.44, 37.92], [8.76, 8.07, 36.38], [7.0, 10.69, 36.37], [7.38, 0.43, 59.84], [5.62, 3.02, 59.85], [6.51, 4.93, 58.31], [7.99, 2.79, 57.43], [5.02, 3.86, 56.48], [6.51, 1.72, 55.6], [7.39, 3.64, 54.07], [8.59, 1.94, 54.06], [5.11, 3.73, 51.01], [6.31, 2.03, 51.02], [7.19, 3.94, 49.48], [8.68, 1.8, 48.6], [5.71, 2.87, 47.65], [7.19, 0.73, 46.76], [8.08, 2.65, 45.23], [6.31, 5.23, 45.22], [5.8, 2.74, 42.17], [6.99, 1.04, 42.18], [7.88, 2.95, 40.64], [6.41, 5.1, 39.76], [6.39, 1.89, 38.82], [4.91, 4.02, 37.98], [8.76, 1.67, 36.42], [7.02, 4.25, 36.41]], "relaxed_positions_A": [[8.9, 8.24, 7.35], [8.9, 11.35, 7.78], [2.22, 8.19, 9.11], [2.22, 10.95, 10.13], [2.23, 6.76, 11.51], [8.9, 10.9, 12.1], [2.23, 1.77, 11.9], [0.01, 8.15, 12.87], [2.22, 4.37, 13.03], [0.01, 0.58, 13.37], [0.0, 4.62, 14.9], [2.22, 10.92, 15.21], [2.22, 7.76, 15.28], [0.0, 1.87, 15.84], [0.0, 10.96, 17.0], [2.22, 5.08, 17.55], [2.22, 1.91, 17.62], [0.0, 8.21, 17.94], [0.0, 12.51, 19.32], [2.22, 8.41, 19.81], [0.0, 4.66, 19.97], [2.22, 11.08, 20.75], [0.0, 1.99, 20.92], [2.22, 6.1, 21.41], [2.22, 1.8, 22.79], [0.0, 8.33, 23.1], [0.0, 11.5, 23.17], [2.22, 4.54, 23.72], [2.22, 8.29, 24.89], [0.0, 1.34, 25.44], [0.0, 4.51, 25.51], [2.22, 11.04, 25.82], [2.23, 7.01, 27.38], [8.9, 10.79, 27.67], [2.22, 1.8, 27.86], [0.0, 8.24, 28.84], [2.24, 4.53, 28.72], [8.88, 0.36, 29.15], [0.01, 4.58, 30.67], [8.86, 1.78, 31.53], [2.25, 4.73, 33.17], [2.21, 1.66, 33.24], [4.45, 8.24, 7.35], [4.45, 11.35, 7.78], [6.67, 8.19, 9.11], [6.67, 10.95, 10.13], [6.68, 6.76, 11.51], [4.45, 10.9, 12.1], [6.68, 1.77, 11.9], [4.46, 8.15, 12.87], [6.67, 4.37, 13.03], [4.46, 0.58, 13.37], [4.45, 4.62, 14.9], [6.67, 10.92, 15.21], [6.67, 7.76, 15.28], [4.45, 1.87, 15.84], [4.45, 10.96, 17.0], [6.67, 5.08, 17.55], [6.67, 1.91, 17.62], [4.45, 8.21, 17.94], [4.45, 12.51, 19.32], [6.67, 8.41, 19.81], [4.45, 4.66, 19.97], [6.67, 11.08, 20.75], [4.45, 1.99, 20.92], [6.67, 6.1, 21.41], [6.67, 1.8, 22.79], [4.45, 8.33, 23.1], [4.45, 11.5, 23.17], [6.67, 4.54, 23.72], [6.67, 8.29, 24.89], [4.45, 1.34, 25.44], [4.45, 4.51, 25.51], [6.67, 11.04, 25.82], [6.68, 7.01, 27.38], [4.45, 10.8, 27.67], [6.67, 1.82, 27.83], [4.45, 8.24, 28.84], [6.68, 4.54, 28.73], [4.46, 0.36, 29.15], [4.46, 4.58, 30.68], [4.46, 1.78, 31.52], [6.73, 4.81, 33.1], [6.65, 1.73, 33.31], [1.45, 2.57, 59.88], [8.59, 5.16, 59.89], [0.57, 7.07, 58.35], [2.06, 4.93, 57.47], [7.99, 6.0, 56.53], [0.58, 3.86, 55.65], [1.46, 5.78, 54.12], [2.66, 4.09, 54.11], [8.08, 5.87, 51.06], [0.38, 4.17, 51.06], [1.26, 6.08, 49.53], [2.75, 3.94, 48.64], [8.68, 5.01, 47.69], [1.26, 2.87, 46.81], [2.15, 4.79, 45.28], [0.38, 7.38, 45.27], [8.77, 4.88, 42.22], [1.06, 3.18, 42.22], [1.95, 5.1, 40.69], [0.47, 7.24, 39.8], [0.47, 4.03, 38.86], [7.88, 6.18, 37.98], [2.83, 3.8, 36.45], [1.07, 6.38, 36.44], [1.45, 8.99, 59.88], [8.59, 11.58, 59.89], [0.57, 0.66, 58.35], [2.06, 11.35, 57.47], [7.99, 12.42, 56.53], [0.58, 10.28, 55.65], [1.46, 12.2, 54.12], [2.66, 10.5, 54.11], [8.08, 12.29, 51.06], [0.38, 10.59, 51.06], [1.26, 12.5, 49.53], [2.75, 10.36, 48.64], [8.68, 11.43, 47.69], [1.26, 9.29, 46.81], [2.15, 11.21, 45.28], [0.38, 0.96, 45.27], [8.77, 11.3, 42.22], [1.06, 9.6, 42.22], [1.95, 11.51, 40.69], [0.46, 0.81, 39.81], [0.47, 10.44, 38.85], [7.88, 12.58, 37.97], [2.83, 10.22, 36.42], [1.07, 12.8, 36.44], [4.42, 4.71, 59.88], [2.66, 7.3, 59.89], [3.54, 9.21, 58.35], [5.03, 7.07, 57.47], [2.06, 8.14, 56.53], [3.54, 6.0, 55.65], [4.43, 7.92, 54.12], [5.62, 6.23, 54.11], [2.15, 8.01, 51.06], [3.34, 6.31, 51.06], [4.23, 8.22, 49.53], [5.71, 6.08, 48.64], [2.75, 7.15, 47.69], [4.23, 5.01, 46.81], [5.11, 6.93, 45.28], [3.34, 9.51, 45.27], [2.83, 7.02, 42.22], [4.03, 5.32, 42.22], [4.92, 7.23, 40.69], [3.43, 9.37, 39.8], [3.43, 6.17, 38.85], [1.95, 8.31, 37.96], [5.78, 5.93, 36.44], [4.04, 8.53, 36.42], [4.42, 11.13, 59.88], [2.66, 0.88, 59.89], [3.54, 2.8, 58.35], [5.03, 0.65, 57.47], [2.06, 1.72, 56.53], [3.54, 12.42, 55.65], [4.43, 1.5, 54.12], [5.62, 12.64, 54.11], [2.15, 1.59, 51.06], [3.34, 12.73, 51.06], [4.23, 1.81, 49.53], [5.71, 12.5, 48.64], [2.75, 0.74, 47.69], [4.23, 11.43, 46.81], [5.11, 0.52, 45.28], [3.34, 3.1, 45.27], [2.83, 0.6, 42.22], [4.03, 11.74, 42.22], [4.92, 0.82, 40.69], [3.43, 2.96, 39.81], [3.43, 12.58, 38.85], [1.95, 1.88, 37.98], [5.78, 12.36, 36.44], [4.05, 2.12, 36.44], [7.39, 6.85, 59.88], [5.63, 9.44, 59.89], [6.51, 11.35, 58.35], [7.99, 9.21, 57.47], [5.03, 10.28, 56.53], [6.51, 8.14, 55.65], [7.39, 10.06, 54.12], [8.59, 8.36, 54.11], [5.11, 10.15, 51.06], [6.31, 8.45, 51.06], [7.2, 10.36, 49.53], [8.68, 8.22, 48.64], [5.71, 9.29, 47.69], [7.2, 7.15, 46.81], [8.08, 9.07, 45.28], [6.31, 11.65, 45.27], [5.8, 9.16, 42.22], [7.0, 7.46, 42.22], [7.88, 9.37, 40.69], [6.4, 11.51, 39.8], [6.4, 8.31, 38.85], [4.92, 10.44, 37.96], [8.76, 8.07, 36.41], [7.0, 10.68, 36.41], [7.39, 0.43, 59.88], [5.63, 3.02, 59.89], [6.51, 4.93, 58.35], [7.99, 2.79, 57.47], [5.03, 3.86, 56.53], [6.51, 1.72, 55.65], [7.39, 3.64, 54.12], [8.59, 1.95, 54.11], [5.11, 3.73, 51.06], [6.31, 2.03, 51.06], [7.2, 3.95, 49.53], [8.68, 1.8, 48.64], [5.71, 2.88, 47.69], [7.2, 0.74, 46.81], [8.08, 2.65, 45.28], [6.31, 5.24, 45.27], [5.8, 2.74, 42.22], [7.0, 1.04, 42.22], [7.88, 2.96, 40.69], [6.4, 5.1, 39.81], [6.4, 1.89, 38.85], [4.92, 4.02, 37.98], [8.78, 1.67, 36.44], [7.03, 4.26, 36.44]], "largest_force_eV_per_A": 0.014}, "notes_on_the_results": {"warnings": ["In r²SCAN's narrower gaps the two crystals' bands overlap, so charge that passes between them may make the offsets too small."]}, "run_times": ["structure search with the learned potential PET-MAD and D3 (228 atoms): 401 s on 16 vCPUs (AMD EPYC).", "r²SCAN+rVV10 potentials and edges of a bulk crystal in our DFT code, 2 runs (8 to 28 atoms): 7 to 22 s each on 16 vCPUs (Intel Xeon).", "HSE06 band edges of a bulk crystal in our DFT code (28 atoms): 15 s on 60 vCPUs (AMD EPYC).", "HSE06 band edges of a bulk crystal in our DFT code (8 atoms): 13 s on 16 vCPUs (Intel Xeon).", "r²SCAN+rVV10 relaxation of a slab in our DFT code, 3 runs (84 to 228 atoms): 267 to 1,247 s each on 16 vCPUs (Intel Xeon).", "r²SCAN+rVV10 single point of a slab in our DFT code (228 atoms): 479 s on 60 vCPUs (AMD EPYC).", "r²SCAN+rVV10 single point of a slab in our DFT code, 2 runs (84 to 144 atoms): 86 to 153 s each on 16 vCPUs (AMD EPYC)."]}